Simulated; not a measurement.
{"property": "binding of a point defect to a dislocation", "host": "Pt", "host_structure": "fcc", "dislocation": "1/2⟨110⟩ 60° dislocation", "burgers_vector": "1/2⟨110⟩, 2.77 Å long", "line": "⟨110⟩", "glide_plane": "{111}", "defect": "interstitial F", "series": ["Interstitials at the 1/2⟨110⟩ 60° dislocation in Pt, by defect", "Interstitial F at the dislocations of Pt, by dislocation", "Interstitial F at the 1/2⟨110⟩ 60° dislocation in fcc elements, by host"], "definition": "The defect's energy in the perfect crystal less that at its best place found at the core, each over the same cell without it, so that a positive value means attraction. The defect is defined by the atoms added and removed, and may take any shape.", "cell": "A periodic cell of 630 atoms, 8.3 Å long along the line, has two straight dislocations of opposite sign. Each lies 22 Å from the nearest other, and the cell was strained to cancel its mean normal stresses across the line, which leaves shear stresses of up to 0.9 GPa. Like dislocations repeat every 42 Å on a glide plane, which makes a split or spread core narrower than a lone one. One dislocation takes the defect.", "method": "Plane-wave PAW DFT in our DFT code, at 0 K, with no vibrations or spin–orbit coupling. Every run has a cutoff of 330 eV (the middle of its fade, and below the program's default for many elements), with our DFT code's larger frozen core for Pt, and Gaussian smearing of 0.25 eV. PBEsol relaxed the structures, at its own lattice. The values in r²SCAN and RPBE are single points on those, scaled to each one's own volume. Each supercell's energy follows our DFT code's search for lower electronic states, magnetic ones included. The reference is a perfect supercell of 243 atoms with the same length along the line. Forces are under 0.02 eV/Å, with the atoms over 11 Å across the line from the defect held, on a 1×1×2 k-mesh that is shifted by a quarter step. Half-shifted meshes of 2×2×8 and 3×3×8 in the two cells, run from the same moments with no new search, change PBEsol's binding by +0.01 eV, which is added to each method's value. They also decide between places within 0.08 eV.", "search": "At the core the learned potential PET-MAD made 72 relaxations, from unlike hollows and other places and from random leaps. DFT relaxed 4 structures: the lowest of those. The perfect crystal was searched likewise, with 1 in DFT.", "known_errors": "This kind of calculation narrowly missed its check against measurements. r²SCAN gave 9 of 13 bindings within a factor of 1.5 (median error 18%), while H in Al, N in Fe, O in Ta and Ag in Al were 36 to 70% too weak. Differences between like cases had 13 of 16 signs right, but a median error of 53%, where 50% was allowed. That covers only the hosts Al, Fe, Ni, Cu, Ag, Ta and W. In a test with embedded-atom potentials, this cell bound a vacancy 15% more strongly in Al and 26% more strongly in Cu than a cell over twice as wide. In 5 DFT repeats, a line at least half as long again changed the binding by 0.015 eV (3%) on average. In 11 random cases, a search twice as wide and from another seed changed none by over 0.03 eV (3%). On nine bindings in Al, Cu, Mo and W, eight of them in smaller cells, r²SCAN in VASP differed by 0.012 eV (2%) on average, and by at most 0.035 eV (9%). On 27 in Al, Nb and Ta it differed by 0.029 eV (4%) on average, and most for Fe, whose moments differed too: by 0.12 eV (14%) in Ta, and by 0.23 eV in Nb, where our DFT code found no binding. In 58 tests of r²SCAN, PBEsol and RPBE on small cells, these settings gave forces within 0.5% of those at 600 eV with the default cores.", "binding_energy_eV": {"PBEsol": 2.67, "r²SCAN": 2.69, "RPBE": 2.57}, "agreement": "All find attraction. They span 0.12 eV, or 5% of their mean size.", "by_place": {"about": "PBEsol's binding at each unlike place that it relaxed, on the relaxations' mesh, plus the finer meshes' change of the best place's binding. So the other rows can be 0.1 eV off.", "columns": ["x from the core's middle (Å)", "y", "the clean site's volume (% over the crystal's)", "nearest atoms", "binding (eV)"], "rows": [[-2.2, 2.0, 4.6, "4 Pt at 2.13–2.60 Å", 2.67], [-0.4, 2.0, 5.4, "3 Pt at 2.06–2.25 Å", 2.54], [2.0, 2.0, 4.7, "3 Pt at 2.06–2.32 Å", 2.48]]}, "structures_in_PBEsol": {"about": "Of the main states. Atoms are given in Å from the guest, with z along the line, and at the core y normal to {111}. The crystal's nearest neighbours are 2.77 Å apart. An interstitial's clean site is the six nearest atoms of the clean cell. A Löwdin charge depends on its basis, and suits only a comparison of the two places.", "clean_core": {"atoms_unlike_the_crystal's_by_common_neighbour_analysis_in_2.77_ang_of_line": {"hcp": 4, "other": 3}}, "at_the_core": {"ang_from_the_core's_middle": 3.0, "side": "away from the extra half-plane (stretched)", "clean_site's_Voronoi_volume_percent_over_the_crystal's": 4.6, "nearest_atoms": "4 Pt at 2.13–2.60 Å", "host_atoms_that_moved_over_0.3_bonds": 2, "Lowdin_charge_e": -0.52, "moment_added_to_the_cell_muB": 0.0, "atoms": ["F 0.00 0.00 0.00", "Pt 1.45 -0.25 1.54", "Pt -0.35 2.10 -0.53", "Pt -2.45 -0.12 -0.65", "Pt 0.22 -2.44 -0.85", "Pt 1.02 -0.18 -2.47", "Pt -0.26 2.07 2.25", "Pt 0.19 -2.51 1.94", "Pt -2.42 -0.11 2.10", "Pt -2.05 -2.41 0.64", "Pt 2.30 1.98 -1.54", "Pt 2.43 2.11 1.21", "Pt 2.47 -2.48 0.44", "Pt -0.20 -0.23 3.52", "Pt 3.60 -0.08 0.01", "Pt -2.84 2.16 0.80", "Pt -2.05 -2.41 -2.11", "Pt -0.40 1.97 -3.25", "Pt -2.91 2.16 -1.96", "Pt -2.43 -0.09 -3.36"]}, "in_the_perfect_crystal": {"nearest_atoms": "4 Pt at 2.06–2.09 Å", "host_atoms_that_moved_over_0.3_bonds": 0, "Lowdin_charge_e": -0.46, "moment_added_to_the_cell_muB": 0.0, "atoms": ["F 0.00 0.00 0.00", "Pt -0.07 -2.06 0.01", "Pt 1.92 0.77 -0.01", "Pt -1.07 0.77 1.62", "Pt -1.07 0.77 -1.62", "Pt 2.32 -1.63 -1.37", "Pt 2.32 -1.64 1.37", "Pt -0.08 -1.63 -2.75", "Pt -0.08 -1.63 2.75", "Pt 1.52 0.63 2.75", "Pt 1.52 0.63 -2.75", "Pt -2.44 -1.64 -1.38", "Pt -2.45 -1.64 1.38", "Pt 0.74 2.87 1.38", "Pt 0.74 2.87 -1.38", "Pt -3.29 0.63 0.00", "Pt -1.68 2.90 0.00"]}}, "run_times": ["PBEsol relaxation of the host alone in the dipole's cell, with a search for lower electronic states, in our DFT code (630 atoms): 167 s on one H200.", "a search of a defect's sites and shapes, with the learned potential PET-MAD, 2 runs (243 to 630 atoms): 427 to 727 s each on 16 vCPUs (AMD EPYC).", "PBEsol relaxation of the defect in the dipole's cell, with a search for lower electronic states, in our DFT code, 4 runs (631 atoms): 160 to 191 s each on one H100.", "PBEsol relaxation of the host after the guest has left, in the dipole's cell, with a search for lower electronic states, in our DFT code (630 atoms): 186 s on one H100.", "PBEsol single point of the host alone in the dipole's cell, on a finer mesh, in our DFT code (630 atoms): 90 s on one H200.", "PBEsol single point of the defect in the dipole's cell, on a finer mesh, in our DFT code (631 atoms): 165 s on one H100.", "r²SCAN single point of the defect in the dipole's cell, with a search for lower electronic states, in our DFT code (631 atoms): 279 s on one H100.", "r²SCAN single point of the host alone in the dipole's cell, with a search for lower electronic states, in our DFT code (630 atoms): 267 s on one H100.", "RPBE single point of the defect in the dipole's cell, with a search for lower electronic states, in our DFT code (631 atoms): 142 s on one H100.", "RPBE single point of the host alone in the dipole's cell, with a search for lower electronic states, in our DFT code (630 atoms): 136 s on one H100.", "PBEsol relaxation of the host alone in the perfect supercell, with a search for lower electronic states, in our DFT code (243 atoms): 576 s on 16 vCPUs (AMD EPYC).", "PBEsol relaxation of the defect in the perfect supercell, with a search for lower electronic states, in our DFT code (244 atoms): 27 s on one H100.", "PBEsol single point of the host alone in the perfect supercell, on a finer mesh, in our DFT code (243 atoms): 25 s on one H200.", "PBEsol single point of the defect in the perfect supercell, on a finer mesh, in our DFT code (244 atoms): 28 s on one H100.", "r²SCAN single point of the defect in the perfect supercell, with a search for lower electronic states, in our DFT code (244 atoms): 40 s on one H100.", "r²SCAN single point of the host alone in the perfect supercell, with a search for lower electronic states, in our DFT code (243 atoms): 1,167 s on 16 vCPUs (AMD EPYC).", "RPBE single point of the defect in the perfect supercell, with a search for lower electronic states, in our DFT code (244 atoms): 23 s on one H100.", "RPBE single point of the host alone in the perfect supercell, with a search for lower electronic states, in our DFT code (243 atoms): 668 s on 16 vCPUs (AMD EPYC)."]}